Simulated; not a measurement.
{"formula": "Hf2Rh3Sn", "space_group": "P-3m1", "property": "orbital make-up of the electronic states", "method": {"name": "r²SCAN, with Löwdin's projections of the states", "program": "our DFT code", "known_error": "In our tests on 61 crystals, our DFT code and VASP agreed within 0.05 eV on a centre and 1 point on a share nine times in ten, but another choice of orbitals often changes a share by 10 to 60% of itself, and typically moves a centre by 0.1 eV, or by 0.3 for an early metal's d and 0.7 for a metal's p."}, "notes": ["Our DFT code projects the states on free atoms' orbitals, made orthogonal by Löwdin's method, and our own script averages over energy, so counts and shares are approximate.", "A shell's centre is the mean energy of the middle 80% of its filled states, over all its element's atoms, and its marks are the means around their 10% and 90% points. Its count includes its share of the bonds, so a formally empty shell has one too.", "Energies are from the Fermi level, and states are counted down to −12 eV, or −17 for Hf 5d, Sn 5s and Sn 5p. A shell may have gaps between its marks, so its centre is a mean and needn't be a level. Weight in a distant band can pull a mark far out, and the centre too.", "Densities of states are of both spins, and are converged to about 5%, except beside narrow peaks and in dips. Those at the Fermi level are averaged over about 0.1 eV, so beside a steep edge they take in its tail.", "The rest of the states lies in shells that aren't named, such as most elements' outer s, or in no orbital, as between the atoms. Most metals' empty p shells aren't projected on, so their neighbours' counts and shares take in part of that weight.", "These states are calculated without spin–orbit coupling, which would split Hf 5d and Sn 5p."], "values": {"filled_shells": {"Hf 5d": {"electrons_per_atom": 2.8, "centre_eV": -3.38, "lower_mark_eV": -5.6, "upper_mark_eV": -1.0}, "Rh 4d": {"electrons_per_atom": 8.4, "centre_eV": -3.12, "lower_mark_eV": -4.8, "upper_mark_eV": -1.4}, "Sn 5s": {"electrons_per_atom": 1.3, "centre_eV": -8.64, "lower_mark_eV": -9.8, "upper_mark_eV": -3.3}, "Sn 5p": {"electrons_per_atom": 2.9, "centre_eV": -3.93, "lower_mark_eV": -6.0, "upper_mark_eV": -0.8}}, "states_at_the_fermi_level_per_eV_per_atom": 0.6, "mean_states_per_eV_per_atom_in_ranges_from_the_fermi_level": {"−1.5 to 0 eV": 0.45, "−0.3 to 0 eV": 0.77, "0 to 0.3 eV": 0.52, "0 to 1.5 eV": 0.56}, "shares_at_the_fermi_level_percent": {"Rh 4d": 50, "Hf 5d": 23, "Sn 5p": 12, "Sn 5s": 1, "the rest": 14}, "states_at_the_fermi_level_per_eV_per_atom_of_its_element": {"Hf 5d": 0.41, "Rh 4d": 0.61, "Sn 5s": 0.03, "Sn 5p": 0.42}}, "structure": {"cell": {"a": 4.561, "c": 5.704}, "sites": [["Hf", "2d", "1/3", "2/3", 0.1803], ["Rh", "1a", 0, 0, 0], ["Rh", "2d", "1/3", "2/3", 0.711], ["Sn", "1b", 0, 0, 0.5]], "relaxed_in": "r²SCAN", "starting_structure": "a guess, made by putting other elements into another crystal's structure, and relaxing or resizing it with learned potentials"}, "ground_state": {"method": "r²SCAN", "program": "our DFT code", "energy_above_hull_meV_per_atom": 36, "magnetic_order": "none"}, "notes_on_the_results": {"notes": ["Within 1.5 eV of the Fermi level the density of states, per eV and atom and averaged over about 0.1 eV, is highest (0.91) at the upper end of that range. Within 1.5 eV of the Fermi level it is lowest (0.12) at −1.00 eV."]}, "run_times": {"this_property": ["Our DFT code, r²SCAN single point with density of states (6 atoms, 486 k-points, 3,468-point k-mesh for the density of states): 13 s on 16 vCPUs (AMD EPYC)."]}}